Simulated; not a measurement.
{"formula": "Ni5In3Sn2", "space_group": "Cmcm", "property": "Bader charges", "method": {"name": "r²SCAN, with Bader's analysis of the density", "program": "our DFT code", "known_error": "In our tests on over 100 crystals, our DFT code's and VASP's mean charges of an element differed by 0.01 e in the median, and by about 0.3 e at most, in perchlorates, where our DFT code's match a calculation with all the electrons."}, "notes": ["Sites are numbered by element in the order of the structure's list, and are given only where an element's atoms differ by 0.05 e or more.", "A Bader charge is not an oxidation state: in a salt it's usually smaller, and in an alloy it also counts how the atoms share the space.", "Our own script averages the atoms' charges, and gives any maximum of the density on a bond between two like atoms of a non-metal or metalloid to those atoms.", "Electrons between the atoms, as in an electride, count as an atom's unless the density has a maximum there.", "The values leave out spin–orbit coupling."], "values": {"mean_charges_e": {"Ni": -0.34, "In": 0.34, "Sn": 0.35}, "charges_of_unlike_sites_e": {"Ni1": -0.28, "Ni2": -0.38, "Ni3": -0.34}, "mean_basin_volumes_Å3": {"Ni": 13.3, "In": 18.4, "Sn": 18.7}}, "structure": {"cell": {"a": 4.2, "b": 12.696, "c": 11.949}, "sites": [["Ni", "4c", 0, 0.3381, 0.25], ["Ni", "8f", 0, 0.1564, 0.1372], ["Ni", "8f", 0, 0.4781, 0.6375], ["In", "4a", 0, 0, 0], ["In", "8f", 0, 0.3322, 0.0256], ["Sn", "4c", 0, 0.7086, 0.25], ["Sn", "4c", 0, 0.9642, 0.25]], "relaxed_in": "r²SCAN", "starting_structure": "a guess, made by putting other elements into another crystal's structure, and relaxing or resizing it with learned potentials"}, "ground_state": {"method": "r²SCAN", "program": "our DFT code", "energy_above_hull_meV_per_atom": 39, "magnetic_order": "none"}, "run_times": {"this_property": ["Our DFT code, r²SCAN single point with Bader charges (20 atoms, 288 k-points): 47 s on 16 vCPUs (Intel Xeon)."]}}